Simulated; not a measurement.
{"title": "Diffusion of Cu through ordered Ta₄N₃, as an interstitial", "series": ["Cu in conducting nitrides, between the sites", "Guests in ordered Ta₄N₃, between the sites"], "method": "Plane-wave PAW DFT in our DFT code, in a neutral periodic cell of the ideal crystal, of fixed size, at 0 K, with no zero-point energy or spin–orbit coupling. The learned potentials PET-MAD-S 1.6 and PET-OMat-S 1.0 proposed starting structures, and give none of the values. r²SCAN relaxed them with quicker settings: a 2×2×2 k-mesh, a smearing of 0.2 eV, coarser grids, larger cores for a host's late metals, and plane waves that fade out around 390 eV. r²SCAN's energies are single points at those structures, on a 6×6×6 mesh (interpolated from a coarser one) with that cutoff at 510 eV and a search for lower electronic and magnetic states, and are extrapolated from a smearing of 0.1 eV to none. PBEsol, RPBE and optB86b-vdW gave single points on the coarse mesh, with spin only where r²SCAN has moments and with those structures stretched to each one's own lattice, and take r²SCAN's correction for the mesh. HSE06 did likewise at r²SCAN's lattice, for r²SCAN's lowest form and highest saddle alone, though a hybrid on so coarse a mesh is unreliable in a conductor. Tantalum has 13 valence electrons.", "search": "As the barrier was high, each potential first led a narrow search of its own. Since a low form had been set aside, a wider search let a displaced atom go about 6.1 Å from the guest, in place of 4.7. That one is kept, and with the quicker settings its highest saddle lay 0.46 eV lower in r²SCAN. In it the potential found 23 forms and tried 113 paths between them. Over all the searches, r²SCAN made 61 relaxations, screened the saddles that could matter by single points, and made 25 climbing-image elastic bands, from bent starts. No saddle's vibrations were calculated. The search lets the guest push out a host atom that stays near, but adds no other defect to the ideal crystal. This is diffusion through the perfect lattice, while in a real film grain boundaries are often much faster.", "definitions": "The migration barrier is the highest saddle of the lowest path found on which the guest can travel without end, over the defect's lowest form. The highest saddle over the guest's own element is the solution energy plus the barrier. The guest comes from face-centred cubic Cu. A relaxation volume is by how much the defect would swell the crystal at a fixed shape (which the bulk modulus also assumes), and directions are on the conventional cell's three axes.", "known_errors": "Interstitials' barriers in compounds haven't been checked against measurements. In tests, a final mesh 1.6 times as dense moved 9 barriers by 0.01 eV on average (0.4% of their size, and 0.03 eV at most), and 21 vacancies' formation energies by 0.03 eV on average (1.4% of their size, and 0.13 eV at most). Cells of twice the size moved 14 barriers by 0.09 eV on average (3.0% of their size, and 0.39 eV at most), and 12 vacancies' formation energies by 0.07 eV on average (2.3% of their size, and 0.29 eV at most). VASP in our DFT code's place moved 7 barriers by 0.01 eV on average (0.3% of their size, and 0.02 eV at most), and 4 vacancies' formation energies by 0.01 eV on average (0.3% of their size, and 0.02 eV at most). The search can miss a lower path or form. Of 53 routes that a test searched again, twice as hard and with other potentials, 4 ended with a saddle or a resting form over 0.1 eV lower, and 2 with one that much higher, by up to 23% of the barrier. ", "host": {"name": "ordered Ta₄N₃", "structure": "Nb₄N₃ type, which is rock salt with ordered vacancies on a quarter of the nitrogen sites", "space_group": "I4/mmm (139)", "r²SCAN lattice constants, Å": [4.381, 4.381, 8.578], "r²SCAN bulk modulus, GPa": 324, "supercell": "112 sites, at least 12.26 Å from their images", "formation energy, eV per atom": {"r²SCAN": -1.06, "PBEsol": -1.1, "RPBE": -0.75, "optB86b-vdW": -1.09}, "r²SCAN mean Bader charges, e": {"Ta": 1.41, "N": -1.89}}, "values": {"migration barrier, eV": {"r²SCAN": 4.1, "PBEsol": 4.46, "RPBE": 4.02, "optB86b-vdW": 4.26, "HSE06": 4.38}, "solution energy, eV": {"r²SCAN": 3.44, "PBEsol": 3.19, "RPBE": 3.36, "optB86b-vdW": 3.18}, "highest saddle over the guest's own element, eV": {"r²SCAN": 7.55, "PBEsol": 7.65, "RPBE": 7.37, "optB86b-vdW": 7.44}, "directions": "That barrier is for travel within the (0 0 1) plane or any equivalent.", "migration barrier in all three dimensions (an upper bound), eV": {"r²SCAN": 4.51, "PBEsol": 4.77, "RPBE": 4.24, "optB86b-vdW": 4.61}, "agreement": "r²SCAN, PBEsol, RPBE and optB86b-vdW put the migration barrier from 4.02 to 4.46 eV, a spread of 11% of r²SCAN's value."}, "rates": {"about": "Each is log₁₀ of a rate in s⁻¹, as ν exp(−E/kT) with that functional's energy. ν is 5.1 THz, the frequency in a sine-shaped well of the limiting hop's r²SCAN height, length and mass. That leaves out the entropy and the number of equivalent hops, which can add two or more decades, and an error of 0.1 eV is 0.75 decades at 400 °C.", "one interstitial's passages over the highest saddle": {"100 °C": {"r²SCAN": -42.7, "PBEsol": -47.5, "RPBE": -41.5, "optB86b-vdW": -44.8}, "400 °C": {"r²SCAN": -18.0, "PBEsol": -20.7, "RPBE": -17.4, "optB86b-vdW": -19.2}, "800 °C": {"r²SCAN": -6.6, "PBEsol": -8.2, "RPBE": -6.2, "optB86b-vdW": -7.3}}}, "the lowest form, in r²SCAN": {"form": "The guest lies off the sites, 1.99 Å from the nearest.", "guest's nearest atoms' distances, Å": {"Ta": [2.3, 2.3, 2.37, 2.37, 2.37, 2.37]}, "guest's Bader charge, e": -1.25, "guest's Bader volume, Å³": 13.4, "guest's moment, μB": 0.0, "relaxation volume, Å³": 11.3, "atoms around the guest (x y z from it, Å)": "Ta 0.00 0.00 2.30; Ta 0.00 0.00 -2.30; Ta 0.00 2.37 0.00; Ta -2.37 0.00 0.00; Ta 0.00 -2.37 0.00; Ta 2.37 0.00 0.00; N 0.00 2.20 -2.14; N -2.20 0.00 -2.14; N 0.00 -2.20 -2.14; N 0.00 2.20 2.14; N -2.20 0.00 2.14; N 2.20 0.00 2.14; N 0.00 -2.20 2.14; N 2.20 0.00 -2.14; N 2.19 -2.19 0.00; N -2.19 -2.19 0.00; N 2.19 2.19 0.00; N -2.19 2.19 0.00"}, "the highest saddle, in r²SCAN": {"on a hop in which": "the guest moves 3.07 Å", "guest's nearest atoms' distances, Å": {"Ta": [2.16, 2.16, 2.51, 2.56, 2.62, 2.66], "N": [2.72, 2.74, 2.78]}, "guest's Bader charge, e": -0.85, "guest's Bader volume, Å³": 12.7, "guest's moment, μB": 0.0, "relaxation volume, Å³": 15.7, "atoms around the guest (x y z from it, Å)": "Ta -0.06 1.57 1.48; Ta -0.01 -1.64 -1.42; Ta -2.06 1.03 -1.00; Ta 2.09 1.01 -1.09; Ta 2.10 -1.13 1.09; Ta -2.15 -1.11 1.10; N 2.17 1.09 1.23; N 2.20 -1.25 -1.05; N -2.26 -1.23 -1.04; N -2.26 1.11 1.27; Ta 0.03 1.03 -3.00; Ta -0.03 3.15 -0.93; Ta -0.04 -1.13 3.15"}, "path": {"about": "Energies here are r²SCAN's with the quicker settings, over form A, which is the lowest with the final ones. These hops can be repeated without end, and each round advances the guest by 4.38 Å along [0 1 0] on average.", "forms": {"A": {"energy, eV": 0.0, "form": "The guest lies off the sites, 1.99 Å from the nearest."}, "B": {"energy, eV": 3.02, "form": "The guest lies off the sites, 1.94 Å from the nearest. Empty or shared site: N (3.0 Å from the guest). An atom of N (3.7 Å from the guest) lies off the sites, 1.89 Å from an atom of Ta."}, "C": {"energy, eV": 0.92, "form": "The guest lies off the sites, 1.98 Å from the nearest. Empty or shared site: N (3.1 Å from the guest). An atom of N (5.3 Å from the guest) lies off the sites, 2.11 Å from an atom of Ta."}, "D": {"energy, eV": 2.35, "form": "The guest is on a site of N, 0.03 Å from its centre. An atom of N (3.1 Å from the guest) lies off the sites, 2.13 Å from an atom of Ta."}}, "hops": [{"from": "A", "to": "B", "in which": "an atom of N moves 1.78 Å", "top, eV": 3.28}, {"from": "B", "to": "C", "in which": "an atom of N moves 1.71 Å", "top, eV": 3.36}, {"from": "C", "to": "D", "in which": "the guest moves 3.07 Å", "top, eV": 4.18}, {"from": "D", "to": "C", "in which": "the guest moves 3.07 Å", "top, eV": 4.18}, {"from": "C", "to": "B", "in which": "an atom of N moves 1.71 Å", "top, eV": 3.36}, {"from": "B", "to": "A", "in which": "an atom of N moves 1.78 Å", "top, eV": 3.28}]}, "notes_on_the_results": {"doubts": ["In r²SCAN this ideal crystal would gain by forming vacancies at any chemical potentials, so a real one probably differs from it, and nothing is given for an equilibrium."]}, "run_times": ["r²SCAN relaxation of the perfect supercell, in our DFT code (112 atoms): 73 s on 16 vCPUs (AMD EPYC).", "r²SCAN single points at the full cutoff, on the fine mesh with a search for lower electronic states, and on the coarse mesh, in our DFT code, 3 runs (112 to 113 atoms): 1,028 to 1,738 s each on 16 vCPUs (AMD EPYC, Intel Xeon).", "single points in PBEsol, RPBE, optB86b-vdW, in our DFT code, 2 runs (112 to 113 atoms): 108 to 865 s each on 8 vCPUs (AMD EPYC, Intel Xeon).", "relaxations of a reference crystal or molecule in each functional, in our DFT code, 8 runs (1 to 7 atoms): 5 to 128 s each on 8 vCPUs (AMD EPYC).", "a search for forms and paths with the learned potential PET-MAD-S 1.6, which only proposes structures, 2 runs (113 atoms): 1,650 to 2,300 s each on 8 vCPUs (AMD EPYC, Intel Xeon).", "a stretch of the search for the lowest path, which is many r²SCAN relaxations and elastic bands, in our DFT code, 8 runs (113 atoms): 226 to 3,391 s each on 16 vCPUs (AMD EPYC, Intel Xeon).", "a search for forms and paths with the learned potential PET-OMat-S 1.0, which only proposes structures (113 atoms): 3,765 s on 8 vCPUs (AMD EPYC).", "r²SCAN single points at the full cutoff, on the fine mesh with a search for lower electronic states, and on the coarse mesh, in our DFT code (113 atoms): 2,984 s on 32 vCPUs (Intel Xeon).", "single points in HSE06, in our DFT code (113 atoms): 54 s on one H100."]}